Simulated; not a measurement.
{"formula": "FrSi(P2O7)F", "space_group": "P2_1", "property": "Bader charges", "method": {"name": "r²SCAN, with Bader's analysis of the density", "program": "our DFT code", "known_error": "In our tests on over 100 crystals, our DFT code's and VASP's mean charges of an element differed by 0.01 e in the median, and by about 0.3 e at most, in perchlorates, where our DFT code's match a calculation with all the electrons."}, "notes": ["Sites are numbered by element in the order of the structure's list, and are given only where an element's atoms differ by 0.05 e or more.", "A Bader charge is not an oxidation state: in a salt it's usually smaller, and in an alloy it also counts how the atoms share the space.", "Our own script averages the atoms' charges, and gives any maximum of the density on a bond between two like atoms of a non-metal or metalloid to those atoms.", "The values leave out spin–orbit coupling.", "The remaining notes are on the crystal's structure and ground state.", "Nearly all the compounds of Fr from which the hull is built are copies of like elements' compounds, so a missing competing phase is likelier than usual.", "The gap in r²SCAN is typically 20 to 30% too narrow, by our tests."], "values": {"mean_charges_e": {"Fr": 0.95, "Si": 3.39, "P": 3.9, "O": -1.61, "F": -0.88}, "charges_of_unlike_sites_e": {"O1": -1.62, "O2": -1.6, "O3": -1.61, "O4": -1.61, "O5": -1.57, "O6": -1.6, "O7": -1.63}, "mean_basin_volumes_Å3": {"Fr": 41.9, "Si": 2.4, "P": 2.8, "O": 15.3, "F": 15.0}}, "structure": {"cell": {"a": 4.563, "b": 8.143, "c": 9.775, "beta": 99.4}, "sites": [["Fr", "2a", 0.1314, 0, 0.3876], ["Si", "2a", 0.3235, 0.1632, 0.8664], ["P", "2a", 0.1265, 0.8456, 0.9828], ["P", "2a", 0.2086, 0.4608, 0.2666], ["O", "2a", 0.0195, 0.1004, 0.7371], ["O", "2a", 0.0333, 0.3144, 0.1725], ["O", "2a", 0.0932, 0.3202, 0.9184], ["O", "2a", 0.2136, 0.0269, 0.9913], ["O", "2a", 0.3042, 0.3914, 0.4067], ["O", "2a", 0.3821, 0.7257, 1.0022], ["O", "2a", 0.4579, 0.5057, 0.187], ["F", "2a", 0.4262, 0.2951, 0.7526]], "relaxed_in": "r²SCAN", "starting_structure": "a guess, made by putting other elements into another crystal's structure, with its cell estimated from like compounds, by learned potentials and a fit to DFT's volumes"}, "ground_state": {"method": "r²SCAN", "program": "our DFT code", "energy_above_hull_meV_per_atom": 0, "magnetic_order": "none"}, "notes_on_the_results": {"notes": ["The basins leave out 4% of the cell, where the density is under 0.001 electrons per bohr³."]}, "run_times": {"this_property": ["Our DFT code, r²SCAN single point with Bader charges (24 atoms, 108 k-points): 42 s on 16 vCPUs (Intel Xeon)."]}}